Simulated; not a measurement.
{"property": "how strain changes a point defect's energies", "host": "4H-SiC", "formula": "SiC", "defect": "a vacancy of C paired with a vacancy of C", "symbol": "v_C–v_C", "method": "Plane-wave PAW DFT, in a supercell of 400 sites with one k-point at Γ, Gaussian smearing of 0.01 eV and no symmetry, at 0 K and without vibrations, dispersion or spin–orbit coupling. Each charge starts from its own lowest site, structure and spin, which a search of many sites, rebonded shapes and random moves had found in r²SCAN and HSE06, without strain and with an older build. HSE06 relaxed the atoms to 0.005 eV/Å without strain, and to 0.01 at each strain of the series. DD-r²SCAN and r²SCAN each moved the atoms again, without strain. Each method has its own lattice and elastic constants, and its cutoff's middle is 390 eV in HSE06, 450 eV in DD-r²SCAN and 450 eV in r²SCAN. DD-r²SCAN is a dielectric-dependent global hybrid on r²SCAN, whose 15.1% of exact exchange is the inverse of r²SCAN's optical permittivity. G₀W₀ gives only the slope of the host's gap, on r²SCAN's orbitals and lattice and among 6×6×2 k-points. Each relaxed cell was searched for lower electronic states, with an open shell's net spin held. A strained one starts from the unstrained structure and magnetic order, so another form may come lower under strain. Dipoles come from the stress less the perfect supercell's, averaged over the defect's own symmetry. Charged formation energies have Kumagai and Oba's correction, with r²SCAN's static permittivity and its slope in the strain. Their dipoles take the band edge's own slope, in place of the program's estimated offset.", "known_error": "Against measurements, and as a share of their mean size, HSE06 missed the volumes of 12 dopants in Si, Ge, GaAs and diamond by 20% on average, the pressure shifts of 16 levels in Si, Ge, GaAs and InP by 19%, and the traceless dipoles of 6 defects in Si and diamond by 26%, with every clear sign right. Most of those levels' shifts are largely the band's own. No other host was checked, and so no oxide or nitride.", "definitions": "Strain and stress are positive in tension. The conventional cell's a lies along x and its b in the plane of x and y, and tensors are listed as xx, yy, zz, yz, xz and xy. The elastic dipole is minus the formation energy's slope in the strain, with the atoms' chemical potentials fixed. The relaxation volume is that energy's slope in the pressure, where 1 Å³ is 6.24 meV/GPa. It's the crystal's change of volume at a fixed number of sites. An atom's listed neighbours are only its nearest, and may leave out bonds that are over about a tenth longer. So these volumes and the series leave out the new site that a vacancy's atom may take elsewhere, which its formation volume and enthalpy would include. A charged defect's values depend on where its electrons go, and have the Fermi level tied to the valence band's top unless they name the conduction band. Where a strain splits either edge, dipoles and slopes take its mean, while the series takes the highest valence state and the lowest conduction one. Under biaxial strain the crystal is a film on the named plane with a free face, and under uniaxial stress a bar along the named direction with free sides, both by linear elasticity. Slopes are for the printed orientation under each equivalent plane or direction. The series takes at each sign the one that lowers the energy most, as if the defect could turn. Each charge is oriented and turned by itself, so the difference of two charges' printed slopes needn't be a level's. The values hold only for the printed form and its copies under the host's symmetry. Any form on an unlike site or along an unlike bond (basal instead of along c, or the reverse) wasn't strained, though it can lie close in energy and have slopes of the other sign.", "notes": ["By the search it can also take the charge -2, -1, +3 and +4, at which it wasn't strained."], "host_crystal": {"space_group": "P6_3mc", "a_b_c_Å": {"HSE06": [3.073, 3.073, 10.056], "DD-r²SCAN": [3.069, 3.069, 10.048], "r²SCAN": [3.078, 3.078, 10.077]}, "volume_per_atom_Å3": {"HSE06": 10.28, "DD-r²SCAN": 10.25, "r²SCAN": 10.33}, "bulk_modulus_GPa": {"HSE06": 233, "DD-r²SCAN": 235, "r²SCAN": 227}, "elastic_constants_in_HSE06_GPa": {"C11": 528, "C12": 115, "C13": 58, "C33": 577, "C44": 171, "C66": 207}, "band_gap_eV": {"HSE06": 3.15, "DD-r²SCAN": 3.51, "r²SCAN": 2.61}, "gap_under_pressure_meV_per_GPa": {"HSE06": 2.4, "DD-r²SCAN": 3.0, "r²SCAN": 2.2, "G₀W₀": 4.4}, "dipole_to_add_per_unit_charge_for_the_conduction_band_in_HSE06_eV": [-2.6, -2.6, 6.7, 0.0, 0.0, 0.0]}, "states": [{"charge": 2, "net_spin_μB": 0, "structure_in_HSE06": {"point_group_within_0.1_Å": "m", "in_words": "A site of C, which in the perfect crystal has 4 neighbours at a mean 1.88 Å, is empty, with 1 Si at 1.38 Å and 3 Si at 1.99 to 2.00 Å from its middle. A site of C, which in the perfect crystal has 4 neighbours at a mean 1.88 Å, is empty, with 3 Si at 1.89 to 1.94 Å and 1 Si at 2.47 Å from its middle. The host's other largest moves are Si by 0.68 Å.", "nearest_atoms_Å": ["Si 0.00 0.49 -1.18", "Si 0.00 -0.87 1.94", "Si 1.59 1.77 1.94", "Si -1.59 1.77 1.94", "Si 1.61 -1.79 -0.53", "Si -1.61 -1.79 -0.53", "Si 0.00 -0.71 -3.26"]}, "elastic_dipole_eV": {"HSE06": [-6.3, -15.2, 12.0, -7.0, 0.0, 0.0], "DD-r²SCAN": [-5.7, -15.1, 12.7, -7.3, 0.0, 0.0], "r²SCAN": [-4.9, -14.1, 12.6, -7.0, 0.0, 0.0]}, "relaxation_volume_Å3": {"HSE06": -2.1, "DD-r²SCAN": -1.8, "r²SCAN": -1.4}, "relaxation_volume_with_the_Fermi_level_at_the_conduction_band_Å3": {"HSE06": -1.4, "DD-r²SCAN": -0.8, "r²SCAN": -0.7}, "slopes_of_the_formation_energy": {"meV_per_%_of_biaxial_strain": {"(0 0 1)": {"HSE06": 239, "DD-r²SCAN": 231, "r²SCAN": 212}}, "meV_per_%_of_strain_under_uniaxial_stress": {"[1 0 0]": {"HSE06": 40, "DD-r²SCAN": 36, "r²SCAN": 29}, "[1 1 0], [0 1 0]": {"HSE06": 121, "DD-r²SCAN": 120, "r²SCAN": 113}}}}, {"charge": 1, "net_spin_μB": 1, "structure_in_HSE06": {"point_group_within_0.04_Å": "m", "in_words": "A site of C, which in the perfect crystal has 4 neighbours at a mean 1.88 Å, is empty, with 1 Si at 1.21 Å and 3 Si at 1.91 to 1.98 Å from its middle. A site of C, which in the perfect crystal has 4 neighbours at a mean 1.88 Å, is empty, with 3 Si at 1.89 to 1.93 Å and 1 Si at 2.44 Å from its middle. The host's other largest moves are Si by 0.75 Å. The largest moments, in μB, are 0.20 on Si, 0.20 on Si and 0.12 on Si.", "nearest_atoms_Å": ["Si 0.00 0.32 -1.11", "Si 0.00 -0.88 1.93", "Si 1.59 -1.70 -0.57", "Si -1.59 -1.69 -0.57", "Si -1.58 1.77 1.94", "Si 1.57 1.77 1.94", "Si 0.00 -0.75 -3.23"]}, "elastic_dipole_eV": {"HSE06": [-1.7, -22.8, 11.4, -5.8, 0.0, 0.0], "DD-r²SCAN": [-1.0, -22.7, 12.1, -5.9, 0.0, 0.0], "r²SCAN": [-0.5, -21.7, 11.9, -5.6, 0.0, 0.0]}, "relaxation_volume_Å3": {"HSE06": -3.0, "DD-r²SCAN": -2.6, "r²SCAN": -2.4}, "relaxation_volume_with_the_Fermi_level_at_the_conduction_band_Å3": {"HSE06": -2.6, "DD-r²SCAN": -2.1, "r²SCAN": -2.0}, "slopes_of_the_formation_energy": {"meV_per_%_of_biaxial_strain": {"(0 0 1)": {"HSE06": 268, "DD-r²SCAN": 259, "r²SCAN": 243}}, "meV_per_%_of_strain_under_uniaxial_stress": {"[1 0 0]": {"HSE06": -21, "DD-r²SCAN": -27, "r²SCAN": -30}, "[1 1 0], [0 1 0]": {"HSE06": 170, "DD-r²SCAN": 169, "r²SCAN": 161}}}}, {"charge": 0, "net_spin_μB": 0, "structure_in_HSE06": {"point_group_within_0.1_Å": "1", "in_words": "A site of C, which in the perfect crystal has 4 neighbours at a mean 1.88 Å, is empty, with 1 Si at 1.07 Å and 3 Si at 1.86 to 1.95 Å from its middle. A site of C, which in the perfect crystal has 4 neighbours at a mean 1.88 Å, is empty, with 3 Si at 1.89 to 1.95 Å and 1 Si at 2.43 Å from its middle. The host's other largest moves are Si by 0.85 Å.", "nearest_atoms_Å": ["Si -0.14 0.98 0.43", "Si 0.61 1.30 -1.86", "Si 2.19 0.38 0.74", "Si -2.29 -2.27 0.60", "Si 0.79 -2.28 0.62", "Si 0.68 3.15 0.70", "Si -0.78 -1.37 -1.95"]}, "elastic_dipole_eV": {"HSE06": [-17.5, 6.5, 0.6, 6.6, 10.3, -6.0], "DD-r²SCAN": [-17.2, 7.4, 1.6, 6.7, 10.6, -6.3], "r²SCAN": [-16.5, 7.4, 1.9, 6.3, 10.3, -6.0]}, "relaxation_volume_Å3": {"HSE06": -2.4, "DD-r²SCAN": -1.8, "r²SCAN": -1.7}, "slopes_of_the_formation_energy": {"meV_per_%_of_biaxial_strain": {"(0 0 1)": {"HSE06": 112, "DD-r²SCAN": 100, "r²SCAN": 94}}, "meV_per_%_of_strain_under_uniaxial_stress": {"[1 0 0]": {"HSE06": 189, "DD-r²SCAN": 188, "r²SCAN": 181}, "[1 1 0]": {"HSE06": 35, "DD-r²SCAN": 31, "r²SCAN": 29}, "[0 1 0]": {"HSE06": -92, "DD-r²SCAN": -99, "r²SCAN": -96}}}}], "levels": [{"transition": "(+2/+1)", "above_the_valence_band_eV": {"HSE06": 1.35, "DD-r²SCAN": 1.42, "r²SCAN": 0.93}, "growth_of_its_distance_from_the_valence_band_meV_per_GPa": {"HSE06": -5, "DD-r²SCAN": -5, "r²SCAN": -6}, "growth_of_its_distance_from_the_conduction_band_meV_per_GPa": {"HSE06": 8, "DD-r²SCAN": 8, "r²SCAN": 8}}, {"transition": "(+1/0)", "notes": ["These charges' lowest forms are different centres, on unlike sites, along unlike axes or with their parts exchanged. So this level and its shifts hold only if the defect can move from one to the other."], "above_the_valence_band_eV": {"HSE06": 1.74, "DD-r²SCAN": 1.91, "r²SCAN": 1.37}, "growth_of_its_distance_from_the_valence_band_meV_per_GPa": {"HSE06": 4, "DD-r²SCAN": 5, "r²SCAN": 4}, "growth_of_its_distance_from_the_conduction_band_meV_per_GPa": {"HSE06": -1, "DD-r²SCAN": -2, "r²SCAN": -2}}], "agreement_of_the_methods": "Each of the defect's volumes and slopes has 3 methods. Of the 18 that aren't close to zero, they agree on every sign, and their range is a median 17% of the largest size. They agree on the order of the charges' volumes.", "series_in_HSE06": {"hydrostatic_pressure": {"volume_change_%": [-1.5, 0.0, 1.5], "pressure_GPa": [3.6, 0.0, -3.38], "band_gap_eV": [3.154, 3.146, 3.137], "charge_+2": {"change_in_formation_energy_meV": [-56, 0, 34], "the_same_at_the_conduction_band_meV": [-39, 0, 16], "mean_distance_from_an_empty_site_of_C_to_its_neighbours_Å": [1.929, 1.95, 1.97]}, "charge_+1": {"change_in_formation_energy_meV": [-74, 0, 53], "the_same_at_the_conduction_band_meV": [-66, 0, 44], "mean_distance_from_an_empty_site_of_C_to_its_neighbours_Å": [1.883, 1.9, 1.919]}, "charge_0": {"change_in_formation_energy_meV": [-63, 0, 41], "mean_distance_from_an_empty_site_of_C_to_its_neighbours_Å": [1.852, 1.869, 1.885]}, "(+2/+1)_above_the_valence_band_eV": [1.333, 1.352, 1.371], "(+1/0)_between_different_centres_above_the_valence_band_eV": [1.752, 1.74, 1.728]}, "biaxial_strain_on_(0 0 1)": {"strain_%": [-2.0, -1.0, 0.0, 1.0, 2.0], "stress_GPa": [-13.71, -6.58, 0.0, 6.06, 11.62], "volume_change_per_unit_strain": 1.8, "band_gap_eV": [2.986, 3.073, 3.146, 3.145, 3.042], "rise_of_the_valence_top_beyond_its_mean_slope_meV": [14, 3, 0, 62, 158], "charge_+2": {"change_in_formation_energy_meV": [-604, -269, 0, 319, 625], "the_same_at_the_conduction_band_meV": [-924, -415, 0, 317, 417], "mean_distance_from_an_empty_site_of_C_to_its_neighbours_Å": [1.903, 1.926, 1.95, 1.976, 2.003]}, "charge_+1": {"change_in_formation_energy_meV": [-659, -298, 0, 293, 551], "the_same_at_the_conduction_band_meV": [-819, -371, 0, 292, 447], "mean_distance_from_an_empty_site_of_C_to_its_neighbours_Å": [1.861, 1.881, 1.9, 1.922, 1.945]}, "charge_0": {"change_in_formation_energy_meV": [-365, -147, 0, 77, 89], "mean_distance_from_an_empty_site_of_C_to_its_neighbours_Å": [1.831, 1.849, 1.869, 1.888, 1.907]}, "(+2/+1)_above_the_valence_band_eV": [1.297, 1.323, 1.352, 1.326, 1.278], "(+1/0)_between_different_centres_above_the_valence_band_eV": [2.035, 1.892, 1.74, 1.524, 1.278]}, "uniaxial_stress_along_[1 0 0]_unless_another_is_named": {"strain_%": [-1.0, 0.0, 1.0], "stress_GPa": [-5.12, 0.0, 4.87], "volume_change_per_unit_strain": 0.71, "band_gap_eV": [3.04, 3.146, 3.068], "rise_of_the_valence_top_beyond_its_mean_slope_meV": [55, 0, 50], "charge_+2": {"direction": ["[1 1 0]", null, "[1 0 0]"], "change_in_formation_energy_meV": [-31, 0, 119], "the_same_at_the_conduction_band_meV": [-243, 0, -37], "mean_distance_from_an_empty_site_of_C_to_its_neighbours_Å": [1.94, 1.95, 1.961]}, "charge_+1": {"direction": ["[1 1 0]", null, "[1 0 0]"], "change_in_formation_energy_meV": [-139, 0, 14], "the_same_at_the_conduction_band_meV": [-245, 0, -64], "mean_distance_from_an_empty_site_of_C_to_its_neighbours_Å": [1.894, 1.9, 1.911]}, "charge_0": {"direction": ["[1 0 0]", null, "[0 1 0]"], "change_in_formation_energy_meV": [-211, 0, -102], "mean_distance_from_an_empty_site_of_C_to_its_neighbours_Å": [1.863, 1.869, 1.877]}, "(+2/+1)_above_the_valence_band_eV": [1.244, 1.352, 1.247], "(+1/0)_between_different_centres_above_the_valence_band_eV": [1.668, 1.74, 1.625]}}, "run_times": ["HSE06 relaxation and search for lower states of the perfect supercell, in the DFT code (400 atoms): 36 s on one H200.", "HSE06 relaxation and search for lower states, in the DFT code, 2 runs (398 atoms): 35 to 38 s each on one H100.", "HSE06 relaxations and searches for lower states under strain of the perfect supercell, in the DFT code, 4 runs (400 atoms): 63 to 113 s each on one H200.", "HSE06 relaxations and searches for lower states under strain of the perfect supercell, in the DFT code (400 atoms): 61 s on one H100.", "HSE06 relaxations and searches for lower states under strain, in the DFT code, 2 runs (398 atoms): 217 to 223 s each on one H200.", "HSE06 relaxations and searches for lower states under strain, in the DFT code (398 atoms): 236 s on one H100.", "HSE06 relaxation and search for lower states, in the DFT code (398 atoms): 34 s on one H200.", "DD-r²SCAN relaxation and search for lower states of the perfect supercell, in the DFT code (400 atoms): 45 s on one H100.", "DD-r²SCAN relaxation and search for lower states, in the DFT code, 3 runs (398 atoms): 50 to 56 s each on one H200.", "r²SCAN relaxation and search for lower states of the perfect supercell, in the DFT code (400 atoms): 122 s on 16 vCPUs (AMD EPYC).", "r²SCAN relaxation and search for lower states, in the DFT code, 3 runs (398 atoms): 119 to 199 s each on 16 vCPUs (AMD EPYC)."]}